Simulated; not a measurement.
{"series": "Adsorption of compounds of Al on bare NiO(100)", "what_changes": "the ligands", "about": "These values are gathered from the members' own records, and the series may have further members that aren't given here. A pair of members is compared in the methods that have both. The methods disagree on it if two put it in opposite orders, each by more than any stated margin, and it's otherwise too close to tell if one is within that margin. Signs are counted likewise. A percentage is null where the mean size is within the margin. Agreement between methods doesn't show that they're right.", "quantities": [{"quantity": "adsorption energy, in eV", "methods_and_checks": ["Plane-wave PAW DFT, with one adsorbate in a periodic slab's cell. A learned potential proposed the poses, r²SCAN+rVV10 relaxed the best, and the other functionals took its lowest structure, which they relaxed again on metals and left as it was elsewhere, so another form may be lower in them. Each value is for the lowest structure found in which the adsorbate stays whole, counted from the clean slab and the free adsorbate, and is negative for binding. A member that reacted in every start, or in effect in its lowest structure, is missing. Reactions weren't searched for and no barrier was calculated, so a member with no remark on a lower product may be only metastable too. Members can also differ in their cell, as each one's coverage shows, and unlike surfaces in their slab's thickness and in how fully they're ended."], "members": [{"member": "AlCl3", "note": "0.7 per nm²; Al bonded to the surface's O at 1.78 Å; counted from the monomer, though its vapour can be largely dimers; its class is unchecked against measurements", "r²SCAN+rVV10": -3.09, "rev-vdW-DF2": -2.72, "RPBE-D3": -2.58, "HSE06-D3": -3.18}, {"member": "AlMe2Cl", "note": "0.7 per nm²; Al bonded to the surface's O at 1.82 Å; counted from the monomer, though its vapour can be largely dimers; its class is unchecked against measurements", "r²SCAN+rVV10": -2.59, "rev-vdW-DF2": -2.21, "RPBE-D3": -2.2, "HSE06-D3": -2.59}, {"member": "AlMe3", "note": "0.7 per nm²; Al bonded to the surface's O at 1.83 Å; counted from the monomer, though its vapour can be largely dimers; its class is unchecked against measurements", "r²SCAN+rVV10": -2.37, "rev-vdW-DF2": -2.0, "RPBE-D3": -2.02, "HSE06-D3": -2.31}], "agreement": {"margin": 0.05, "all methods": {"on_each_member's_sign": {"agree": 3, "disagree": 0}, "on_each_pair's_order": {"agree": 3, "disagree": 0}}, "rev-vdW-DF2 against r²SCAN+rVV10": {"on_each_member's_sign": {"agree": 3, "disagree": 0}, "on_each_pair's_order": {"agree": 3, "disagree": 0}, "mean_difference": 0.373, "mean_absolute_difference_as_percent_of_the_mean_size": 13.9, "mean_absolute_difference_in_changes_between_members_as_percent_of_their_mean_size": 1.4}, "RPBE-D3 against r²SCAN+rVV10": {"on_each_member's_sign": {"agree": 3, "disagree": 0}, "on_each_pair's_order": {"agree": 3, "disagree": 0}, "mean_difference": 0.417, "mean_absolute_difference_as_percent_of_the_mean_size": 15.5, "mean_absolute_difference_in_changes_between_members_as_percent_of_their_mean_size": 22.2}, "HSE06-D3 against r²SCAN+rVV10": {"on_each_member's_sign": {"agree": 3, "disagree": 0}, "on_each_pair's_order": {"agree": 3, "disagree": 0}, "mean_difference": -0.01, "mean_absolute_difference_as_percent_of_the_mean_size": 1.9, "mean_absolute_difference_in_changes_between_members_as_percent_of_their_mean_size": 20.8}}}]}